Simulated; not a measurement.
{"series": "The size of Fe on a site of Ga in crystals with a gap, at the charge 0", "what_changes": "the host", "about": "These values are gathered from the members' own records, and the series may have further members that aren't given here. A pair of members is compared in the methods that have both. The methods disagree on it if two put it in opposite orders, each by more than any stated margin, and it's otherwise too close to tell if one is within that margin. Signs are counted likewise. A percentage is null where the mean size is within the margin. Agreement between methods doesn't show that they're right.", "quantities": [{"quantity": "the relaxation volume, in Å³", "methods_and_checks": ["Plane-wave PAW DFT, from supercells' stresses, with each method on its own lattice. Against measurements, and as a share of their mean size, HSE06 missed the volumes of 12 dopants in Si, Ge, GaAs and diamond by 20% on average, the pressure shifts of 16 levels in Si, Ge, GaAs and InP by 19%, and the traceless dipoles of 6 defects in Si and diamond by 26%, with every clear sign right. Most of those levels' shifts are largely the band's own. No other host was checked, and so no oxide or nitride."], "members": [{"member": "In0.5Ga0.5As ordered in (001) planes", "HSE06": -0.9, "DD-r²SCAN": -1.1, "r²SCAN": -1.8}, {"member": "crystalline InGaZnO4 with Ga and Zn ordered", "HSE06": 1.5, "DD-r²SCAN": 1.6, "r²SCAN": 1.4}, {"member": "wurtzite GaN", "HSE06": 1.0, "DD-r²SCAN": 1.1, "r²SCAN": 0.9, "HSEsol": 0.9}, {"member": "zinc-blende GaAs", "HSE06": -0.1, "DD-r²SCAN": -0.2, "r²SCAN": -0.8}, {"member": "β-Ga2O3", "HSE06": 1.8, "DD-r²SCAN": 1.9, "r²SCAN": 1.9}], "agreement": {"margin": 0.7, "all methods": {"on_each_member's_sign": {"agree": 4, "disagree": 0, "too_close_to_tell": 1}, "on_each_pair's_order": {"agree": 8, "disagree": 0, "too_close_to_tell": 2}}, "DD-r²SCAN against HSE06": {"on_each_member's_sign": {"agree": 4, "disagree": 0, "too_close_to_tell": 1}, "on_each_pair's_order": {"agree": 8, "disagree": 0, "too_close_to_tell": 2}, "mean_difference": 0.0, "mean_absolute_difference_as_percent_of_the_mean_size": 11.3, "mean_absolute_difference_in_changes_between_members_as_percent_of_their_mean_size": 11.4}, "r²SCAN against HSE06": {"on_each_member's_sign": {"agree": 4, "disagree": 0, "too_close_to_tell": 1}, "on_each_pair's_order": {"agree": 8, "disagree": 0, "too_close_to_tell": 2}, "mean_difference": -0.34, "mean_absolute_difference_as_percent_of_the_mean_size": 35.8, "mean_absolute_difference_in_changes_between_members_as_percent_of_their_mean_size": 37.1}}}]}